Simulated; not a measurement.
{"series": "Pairs of Hf on a site of Al with a defect on a site of O in rhombohedral LaAlO3, at the charge 0", "what_changes": "the partner", "about": "These values are gathered from the members' own records, and the series may have further members that aren't given here. A pair of members is compared in the methods that have both. The methods disagree on it if two put it in opposite orders, each by more than any stated margin, and it's otherwise too close to tell if one is within that margin. Signs are counted likewise. A percentage is null where the mean size is within the margin. Agreement between methods doesn't show that they're right.", "quantities": [{"quantity": "the relaxation volume, in Å³", "methods_and_checks": ["Plane-wave PAW DFT, from supercells' stresses, with each method on its own lattice. Against measurements, and as a share of their mean size, HSE06 missed the volumes of 12 dopants in Si, Ge, GaAs and diamond by 20% on average, the pressure shifts of 16 levels in Si, Ge, GaAs and InP by 19%, and the traceless dipoles of 6 defects in Si and diamond by 26%, with every clear sign right. Most of those levels' shifts are largely the band's own. No other host was checked, and so no oxide or nitride."], "members": [{"member": "N on a site of O", "HSE06": 18.1, "DD-r²SCAN": 18.2, "r²SCAN": 17.9}, {"member": "a vacancy of O", "HSE06": 12.7, "DD-r²SCAN": 12.6, "r²SCAN": 12.3}], "agreement": {"margin": 0.7, "all methods": {"on_each_member's_sign": {"agree": 2, "disagree": 0}, "on_each_pair's_order": {"agree": 1, "disagree": 0}}, "DD-r²SCAN against HSE06": {"on_each_member's_sign": {"agree": 2, "disagree": 0}, "on_each_pair's_order": {"agree": 1, "disagree": 0}, "mean_difference": 0.0, "mean_absolute_difference_as_percent_of_the_mean_size": 0.6, "mean_absolute_difference_in_changes_between_members_as_percent_of_their_mean_size": 3.7}, "r²SCAN against HSE06": {"on_each_member's_sign": {"agree": 2, "disagree": 0}, "on_each_pair's_order": {"agree": 1, "disagree": 0}, "mean_difference": -0.3, "mean_absolute_difference_as_percent_of_the_mean_size": 1.9, "mean_absolute_difference_in_changes_between_members_as_percent_of_their_mean_size": 3.7}}}]}